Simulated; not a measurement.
{"title": "Ordered monolayers of R–COOH (R = undec-10-enyl) on bare Co(0001)", "method": "Plane-wave PAW DFT in VASP 6.6.1, at 0 K with no vibrations. rev-vdW-DF2 relaxed the structures, and r²SCAN+rVV10, optB88-vdW and BEEF-vdW are single points on those. The three vdW-DFs use VASP's recommended PAW datasets at 500 eV, and r²SCAN+rVV10 harder ones at 600 eV. The single points have real-space projectors, a dipole correction and on a metal a finer mesh of k-points than the relaxations. Smearing is Gaussian, of 0.15 eV on a metal and otherwise 0.03, and energies are extrapolated to none. At each density, rigid molecules with extended chains were packed from random starts, the learned potential PET-MAD-S with D3 relaxed and varied the best of those, and DFT relaxed the lowest few. The free molecule is the lowest of up to four conformers, with its chain extended. The face is a ferromagnet, with collinear spins.", "known_errors": "This kind of calculation missed our marks against measured monolayers, each of which was compared at its measured density, or else at the one with the lowest energy per molecule. For 33 layers the change of work function was off by 0.5 to 0.6 eV (69 to 87%, by the functional), mostly too negative, which is about as poor as guessing one value. Only 8 of those were measured from a clean face, and there rev-vdW-DF2 was off by 0.4 eV (56%). The tilts of 22 were off by 23° (109%), mostly too large. The thicknesses of 13 were off by 18%, and the densities of 18 by 19%, both mostly too small. The energies are unchecked. A second, harder search of 55 random layers found a packing over 0.1 eV lower for 3 of them, by up to 0.3 eV (16%). It moved their changes of work function, which depend strongly on the packing, by about 0.14 eV (12%) on average, and by up to 1.6 eV. Finer k-points moved 16 layers' energies by at most 0.02 eV (0.3% on average). The layer is a perfect crystal with at most three molecules in its cell, on a flat face. So small a cell can space the heads unevenly, which overstates a layer's crowding. A real layer has disordered chains, domains and pinholes, and may rebuild the face, as thiolates do on Cu, Ag and Au by binding adatoms. The search started from the stated form of the head, with acidic protons free to move, so another form may be lower. No barrier to forming the layer, or to its falling apart, was calculated. The energies leave out the entropy that a gas loses on binding, and any solvent, so they don't by themselves say which density forms. ", "face": {"name": "bare Co(0001)", "made": "The slab was cut from the bulk crystal, with 4 atomic layers. The lowest 2 are held at the bulk's places. It keeps the lattice constants of r²SCAN+rVV10, and was relaxed again in each layer's own cell."}, "molecule": {"formula": "C₁₂H₂₂O₂", "smiles": "OC(=O)CCCCCCCCCC=C", "R": "undec-10-enyl"}, "equation": "R–COOH → RCOO* + ½ H₂", "notation": "* marks what is on the face, and a negative energy is downhill from the clean face and the gas. A tilt is from the face's normal, and the thickness runs from the clean face's highest atom to each molecule's highest, both other than H, and is averaged over the cell's molecules. The change of work function is that of the vacuum level over the face, against that under the slab. The change of moment is the whole cell's spin less the clean slab's, and is uncertain by about 0.2 μB, a third of a thiolate's.", "layers": [{"molecules_per_nm²": 5.44, "area_per_molecule_Å²": 18.4, "molecules_in_the_cell": 2, "k_points": "5×10, and 4×7 in r²SCAN+rVV10", "energy_of_the_equation_per_molecule_eV": {"rev-vdW-DF2": -1.8, "r²SCAN+rVV10": -1.91, "optB88-vdW": -2.28, "BEEF-vdW": -1.26}, "energy_per_area_in_rev-vdW-DF2_eV_per_nm²": -9.8, "change_of_work_function_eV": {"rev-vdW-DF2": -1.24, "r²SCAN+rVV10": -1.23, "optB88-vdW": -1.18, "BEEF-vdW": -1.02}, "change_of_moment_per_molecule_μB": {"rev-vdW-DF2": -0.1, "r²SCAN+rVV10": 0.2, "optB88-vdW": -0.1, "BEEF-vdW": 0.0}, "work_function_of_the_clean_slab_eV": {"rev-vdW-DF2": 5.23, "r²SCAN+rVV10": 5.12, "optB88-vdW": 5.24, "BEEF-vdW": 5.14}, "tilt_of_each_tail_degrees": [19, 23], "thickness_Å": 15.6, "gauche_bonds_within_the_cell's_tails": 0, "each_molecule's_bonds_to_the_face_Å": ["O–Co 1.96, O–Co 2.00", "O–Co 1.98, O–Co 1.98"], "packings_relaxed_with_the_potential": 80, "DFT's_other_packings_above_it_eV_per_molecule": [0.02, 0.02]}, {"molecules_per_nm²": 4.76, "area_per_molecule_Å²": 21.0, "molecules_in_the_cell": 1, "k_points": "8×10, and 6×7 in r²SCAN+rVV10", "energy_of_the_equation_per_molecule_eV": {"rev-vdW-DF2": -1.87, "r²SCAN+rVV10": -1.93, "optB88-vdW": -2.33, "BEEF-vdW": -1.44}, "energy_per_area_in_rev-vdW-DF2_eV_per_nm²": -8.9, "change_of_work_function_eV": {"rev-vdW-DF2": -1.25, "r²SCAN+rVV10": -1.27, "optB88-vdW": -1.18, "BEEF-vdW": -1.03}, "change_of_moment_per_molecule_μB": {"rev-vdW-DF2": -0.1, "r²SCAN+rVV10": 0.2, "optB88-vdW": -0.1, "BEEF-vdW": 0.0}, "work_function_of_the_clean_slab_eV": {"rev-vdW-DF2": 5.23, "r²SCAN+rVV10": 5.12, "optB88-vdW": 5.24, "BEEF-vdW": 5.14}, "tilt_of_each_tail_degrees": [32], "thickness_Å": 14.6, "gauche_bonds_within_the_cell's_tails": 0, "each_molecule's_bonds_to_the_face_Å": ["O–Co 1.96, O–Co 1.99"], "packings_relaxed_with_the_potential": 75, "DFT's_other_packings_above_it_eV_per_molecule": [0.08, 0.09]}, {"molecules_per_nm²": 3.81, "area_per_molecule_Å²": 26.3, "molecules_in_the_cell": 1, "k_points": "7×10, and 5×7 in r²SCAN+rVV10", "energy_of_the_equation_per_molecule_eV": {"rev-vdW-DF2": -1.87, "r²SCAN+rVV10": -1.93, "optB88-vdW": -2.31, "BEEF-vdW": -1.52}, "energy_per_area_in_rev-vdW-DF2_eV_per_nm²": -7.1, "change_of_work_function_eV": {"rev-vdW-DF2": -1.11, "r²SCAN+rVV10": -1.18, "optB88-vdW": -1.07, "BEEF-vdW": -0.95}, "change_of_moment_per_molecule_μB": {"rev-vdW-DF2": -0.1, "r²SCAN+rVV10": 0.4, "optB88-vdW": -0.1, "BEEF-vdW": 0.0}, "work_function_of_the_clean_slab_eV": {"rev-vdW-DF2": 5.22, "r²SCAN+rVV10": 5.12, "optB88-vdW": 5.23, "BEEF-vdW": 5.14}, "tilt_of_each_tail_degrees": [47], "thickness_Å": 12.4, "gauche_bonds_within_the_cell's_tails": 0, "each_molecule's_bonds_to_the_face_Å": ["O–Co 1.97, O–Co 1.98"], "packings_relaxed_with_the_potential": 80, "DFT's_other_packings_above_it_eV_per_molecule": [0.04, 0.07]}], "between_the_densities": {"molecules_per_nm²_with_the_lowest_energy_per_molecule": {"rev-vdW-DF2": 4.76, "r²SCAN+rVV10": 4.76, "optB88-vdW": 4.76, "BEEF-vdW": 3.81}, "one_density_is_within_0.05_eV_of_the_lowest_in_every_method": true, "energy_of_each_added_molecule_eV": {"from 3.81 to 4.76 per nm²": {"rev-vdW-DF2": -1.9, "r²SCAN+rVV10": -1.9, "optB88-vdW": -2.4, "BEEF-vdW": -1.1}, "from 4.76 to 5.44 per nm²": {"rev-vdW-DF2": -1.3, "r²SCAN+rVV10": -1.8, "optB88-vdW": -1.9, "BEEF-vdW": 0.0}}, "note": "An added molecule's energy is a small difference between two layers, which magnifies their errors several times."}, "structure_of_one_layer": {"molecules_per_nm²": 4.76, "cell_Å": [[-4.927, 0.0, 0.0], [0.0, -4.267, 0.0], [0.0, 0.0, 42.0]], "atoms_Å": ["Co -3.69 -0.71 1.00 held", "Co -2.46 -1.42 3.00 held", "Co -3.67 -0.70 5.05", "Co -2.43 -1.42 7.05", "Co -1.23 -0.71 1.00 held", "Co 0.00 -1.42 3.00 held", "Co -1.24 -0.72 5.02", "Co 0.01 -1.42 6.91", "Co -2.46 -2.84 1.00 held", "Co -1.23 -3.56 3.00 held", "Co -2.48 -2.83 5.06", "Co -1.23 -3.56 6.91", "Co 0.00 -2.84 1.00 held", "Co -3.69 -3.56 3.00 held", "Co 0.02 -2.85 5.02", "Co -3.72 -3.55 7.03", "O -2.29 2.59 9.01", "C -3.02 1.71 9.59", "O -3.81 0.91 8.98", "C -2.90 1.56 11.09", "C -4.19 1.11 11.77", "C -3.97 0.70 13.23", "C -5.24 0.23 13.93", "C -5.00 -0.25 15.36", "C -6.26 -0.72 16.08", "C -5.99 -1.22 17.50", "C -7.23 -1.69 18.25", "C -6.90 -2.15 19.68", "C -8.10 -2.67 20.43", "C -8.56 -2.16 21.57", "H -2.51 2.50 11.52", "H -2.11 0.79 11.24", "H -4.61 0.26 11.21", "H -4.94 1.92 11.71", "H -3.22 -0.11 13.27", "H -3.53 1.54 13.80", "H -5.98 1.05 13.94", "H -5.70 -0.59 13.34", "H -4.53 0.56 15.95", "H -4.26 -1.07 15.35", "H -6.74 -1.54 15.49", "H -7.00 0.10 16.11", "H -5.50 -0.40 18.08", "H -5.25 -2.04 17.47", "H -7.71 -2.51 17.69", "H -7.97 -0.87 18.29", "H -6.44 -1.33 20.24", "H -6.14 -2.95 19.61", "H -8.60 -3.54 19.99", "H -8.09 -1.29 22.04", "H -9.44 -2.58 22.07"]}, "run_times": ["rev-vdW-DF2 relaxation of a molecule in VASP, with the learned potential PET-MAD-S choosing the steps, 4 runs (36 atoms): 355 to 685 s each on 32 vCPUs (AMD EPYC, Intel Xeon).", "single points of a molecule in VASP, in rev-vdW-DF2, optB88-vdW, BEEF-vdW (36 atoms): 365 s on 32 vCPUs (AMD EPYC).", "single points of a molecule in VASP, in r²SCAN+rVV10 (36 atoms): 386 s on 32 vCPUs (AMD EPYC).", "rev-vdW-DF2 relaxation of a molecule in VASP, with the learned potential PET-MAD-S choosing the steps (2 atoms): 160 s on 8 vCPUs (AMD EPYC).", "single points of a molecule in VASP, in rev-vdW-DF2, optB88-vdW, BEEF-vdW (2 atoms): 206 s on 8 vCPUs (AMD EPYC).", "single points of a molecule in VASP, in r²SCAN+rVV10 (2 atoms): 183 s on 8 vCPUs (AMD EPYC).", "search over packings with the learned potential PET-MAD-S and D3 (98 atoms): 551 s on 32 vCPUs (AMD EPYC).", "rev-vdW-DF2 relaxation in VASP, with the learned potential PET-MAD-S choosing the steps, 9 runs (51 to 98 atoms): 2,330 to 12,865 s each on 32 vCPUs (AMD EPYC, Intel Xeon).", "rev-vdW-DF2 relaxation in VASP, with the learned potential PET-MAD-S choosing the steps, 7 runs (16 to 28 atoms): 1,786 to 7,945 s each on 16 vCPUs (AMD EPYC).", "single points in VASP, in rev-vdW-DF2, optB88-vdW, BEEF-vdW, with spin, 8 runs (16 to 98 atoms): 2,452 to 12,468 s each on 32 vCPUs (AMD EPYC, Intel Xeon).", "single points in VASP, in r²SCAN+rVV10, with spin, 6 runs (16 to 98 atoms): 4,333 to 20,100 s each on 32 vCPUs (AMD EPYC).", "search over packings with the learned potential PET-MAD-S and D3, 2 runs (51 to 55 atoms): 340 to 394 s each on 16 vCPUs (AMD EPYC)."]}